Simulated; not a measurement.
{"material": "R3c BiFeO₃(11-20) on F-43m AlSb(110)", "family": "junctions of semiconductors and insulators", "design": {"substrate": "AlSb", "film": "BiFeO3", "fit": 1}, "method": "One abrupt interface between two stoichiometric slabs in vacuum, at 0 K, with the film strained to the substrate. Indices are on the axes of each space group's standard setting. Each crystal was relaxed beforehand in r²SCAN+rVV10 in VASP. The learned potential PET-MAD ranked its faces and endings, and with D3 chose the arrangement, and but for magnetic metals and some other magnets set the film's thinning and inner displacements and each slab's far face, which DFT holds as they are. r²SCAN+rVV10 in our DFT code (PAW, 480 eV, dipole correction) relaxed up to 6 Å on each side of the interface, and the same atoms of each slab alone, for up to three pairs of endings. The values are those of the pair with the highest work of separation less the cost of its two cuts, which is the potential's less what the bare slabs gain in DFT. Band edges are those of the unstrained bulk crystals in HSE06, plus any spin–orbit shift from r²SCAN in VASP, lined up by the atoms' potentials in each slab's middle, and followed to the interface along any field there.", "check_against_measurements": {"summary": "The valence offsets were compared with published measurements on 103 pairs, whatever face was measured, and the conduction offsets on 40, many of them derived from measured gaps. They were 0.91 and 0.93 eV off (root mean square). Half of the valence offsets were within 0.38 eV, but 19 missed by over 1 eV, and the worst by 3.9 eV. Sorted afterwards, those with a face that is said to be made neutral by a partly filled plane, or with a warning of a field, did no better than predicting no change, and those with a gap of over 6 eV were about 1.2 eV off. The work and the dipole are unchecked. About a fifth of the library was added after this comparison: most of its magnets, ordered alloys and semimetals, every crystal of over 24 atoms, and those with Pr, Nd or a noble gas.", "properties": {"valence offset": {"bar": "missed, with a mean error in a change of 0.92 eV, against a bar of 0.35 and 1.76 for predicting no change", "least_change_taken_as_resolved": "0.95 eV"}, "conduction offset": {"bar": "missed, with a mean error in a change of 0.70 eV, against a bar of 0.35 and 1.42 for predicting no change", "least_change_taken_as_resolved": "0.95 eV"}}}, "known_limit": "Our DFT code often warns that a k-mesh, which is shifted off Γ, lacks the crystal's symmetry. For 107 bulk crystals with that warning, the HSE06 gaps were within 0.1 eV of VASP's. Its effect on the slabs is untested.", "warnings": ["HSE06 can miss a magnet's gap by over 1 eV. It makes those of iron(III)'s and chromium(III)'s oxides too wide, and those of manganese(II)'s compounds too narrow.", "Nothing tests how far the two crystals would react in time, or whether this interface could be grown. Other faces, endings or oxygen contents can give very different values."], "caution": "Some of these results are doubtful; see the notes after them.", "substrate": {"formula": "AlSb", "space_group": "F-43m", "lattice_lengths_A": [6.165, 6.165, 6.165], "face": "(110)", "cells_in_the_ending": 1, "outer_planes_before_relaxing": "AlSb, AlSb at 2.2 Å", "on_the_relaxed_bare_face": "each element's outermost atom lies at a depth of 0.0 Å for Sb and 0.8 Å for Al", "hse06_gap_eV": 1.55, "r2scan_rvv10_gap_without_spin_orbit_coupling_eV": 1.45, "spin_orbit_coupling_included": true, "bare_ionisation_energy_eV": 5.07, "bare_electron_affinity_eV": 3.51}, "film": {"formula": "BiFeO3", "space_group": "R3c", "lattice_lengths_A": [5.558, 5.558, 13.717], "face": "(11-20)", "cells_in_the_ending": 1, "outer_planes_before_relaxing": "O, O at 0.4 Å, O at 1.3 Å, Bi₂Fe₂ at 1.7 Å (the cut goes through a plane of O₂, and leaves it partly filled, with O)", "on_the_relaxed_bare_face": "each element's outermost atom lies at a depth of 0.0 Å for Bi, 0.6 Å for O and 2.2 Å for Fe", "space_group_note": "The group is that without the spins. The cell was relaxed in a magnetic order of lower symmetry.", "note": "The lattice lengths are the unstrained crystal's, and the bare levels the strained film's.", "hse06_gap_eV": 3.38, "r2scan_rvv10_gap_without_spin_orbit_coupling_eV": 1.89, "spin_orbit_coupling_included": false, "bare_ionisation_energy_eV": 5.86, "bare_electron_affinity_eV": 2.48}, "fit": "2 cells of BiFeO₃(11-20) on 3 of AlSb(110), with [2-201] along [1-1-2], in 80.6 Å² and 206 atoms; the film is strained by −3.9% and −4.7% in the plane and +3.0% along its normal", "values": {"valence_offset_eV": -2.26, "conduction_offset_eV": -0.43, "work_of_separation_J_per_m2": 1.33, "shortest_distance_across_A": 1.75, "interface_dipole_eV": -1.46, "alignment": "staggered (type II), with the lower conduction edge in BiFeO₃ and the higher valence edge in AlSb"}, "standard_errors": {"work_of_separation_J_per_m2": 0.06, "valence_offset_eV": 0.28, "conduction_offset_eV": 0.28, "interface_dipole_eV": 0.92, "shortest_distance_across_A": 0.01}, "definitions": {"valence_offset_eV": "The film's valence edge less the substrate's.", "conduction_offset_eV": "The film's conduction edge less the substrate's.", "work_of_separation_J_per_m2": "The energy to part the interface into two relaxed slabs, with the film still strained.", "shortest_distance_across_A": "The shortest distance between an atom of the substrate and one of the film.", "interface_dipole_eV": "How far joining raises the film's levels against the substrate's, from where a common vacuum level puts them.", "standard_errors": "Rough allowances for tied endings, a field in a slab, charge in r²SCAN's bands or a semimetal's gap on the k-mesh. They aren't statistical, and leave out the method's own error."}, "search": ["the learned potential PET-MAD, with D3's dispersion, relaxed 96 placings of 3 pairs of endings, and has a work of separation of 1.22 J/m² for this one", "AlSb ends, before relaxing and in one cell of its face, in AlSb, AlSb at 2.2 Å", "BiFeO₃ ends, before relaxing and in one cell of its face, in O, O at 0.4 Å, O at 1.3 Å, Bi₂Fe₂ at 1.7 Å (the cut goes through a plane of O₂, and leaves it partly filled, with O)", "the potential has no spin, and was given Ga in place of Fe"], "other_endings": ["in the same DFT with BiFeO₃ ending in O₂, O at 0.9 Å, Bi₂Fe₂ at 1.3 Å, O at 1.7 Å (the cut goes through a plane of O₃, and leaves it partly filled, with O₂), which ranks 0.01 J/m² behind: valence offset −2.04 eV, conduction offset −0.21 eV, dipole +0.04 eV and work of separation 1.45 J/m², with a bare ionisation energy of 7.14 eV for BiFeO₃ and O–Al nearest across (its joined cell's furthest atom, of O, moved 1.67 Å; less sure, for a rearranged joined cell, a rearranged bare slab, the start of a reaction or of mixing and an unsettled relaxation)", "in the same DFT with BiFeO₃ ending in O, O at 0.4 Å, O at 1.1 Å, Bi₂Fe₂ at 1.5 Å (the cut goes through a plane of O₃, and leaves it partly filled, with O), which ranks 0.07 J/m² behind: valence offset −1.69 eV, conduction offset +0.13 eV, dipole +0.38 eV and work of separation 1.46 J/m², with a bare ionisation energy of 7.14 eV for BiFeO₃ and O–Al nearest across (its joined cell's furthest atom, of O, moved 2.49 Å; less sure, for a rearranged joined cell, a rearranged bare slab and an unsettled relaxation)", "another pair of endings ties with the first, in this ranking or in the potential's alone, so its values could have come first"], "bonding": "shortest distance across 1.75 Å (O–Al, the film's atom first); contacts within 1.17 times their covalent radii and 0.7 Å of both atoms' shortest: O–Al 5.0 per nm² at 1.75–1.81 Å, O–Sb 1.2 per nm² at 2.08 Å, Bi–Sb 2.5 per nm² at 2.86–3.14 Å", "magnetism": ["bulk BiFeO₃ is antiferromagnetic, with 4.0 µB on Fe, which came lowest from 6 collinear starts in VASP's r²SCAN before it was relaxed, by 89 meV for each magnetic atom; longer and non-collinear orders weren't tried, and the real crystal's may differ", "in our DFT code's spheres, which differ from VASP's, its magnetic atoms nearest the interface have 3.2 to 3.7 µB on Fe, against 3.5 to 3.7 µB on Fe at the bare face; inside the slab they have 3.7 µB on Fe", "BiFeO₃'s cells are counted as magnetic ones, and its slab's moments needn't cancel", "BiFeO₃'s edges leave out spin–orbit coupling", "with spins started as in the bulk, the joined cell has −1.8 µB, and its parts 0.0"], "moments_of_the_structures_atoms_bohr_magnetons": [-0.0, -0.0, -0.0, -0.0, -0.0, -0.0, -0.0, -0.0, -0.0, -0.0, -0.0, -0.0, 0.0, -0.0, -0.0, -0.0, -0.0, -0.0, -0.0, -0.0, 0.0, -0.01, -0.0, 0.0, 0.0, -0.0, -0.0, 0.0, 0.0, 0.0, -0.0, 0.0, 0.0, 0.0, -0.0, 0.0, 0.0, 0.0, -0.0, 0.0, 0.0, 0.0, -0.0, -0.0, 0.0, -0.0, -0.0, -0.0, 0.0, -0.0, -0.0, -0.0, 0.0, -0.0, -0.0, -0.0, 0.0, -0.0, -0.0, -0.0, 0.0, -0.0, -0.0, -0.0, -0.0, 0.0, 0.14, -0.14, -0.01, -0.0, 0.0, 3.61, -3.56, 0.02, 0.03, 0.08, -0.04, -0.07, -0.03, -0.0, 0.0, 3.69, -3.7, 0.03, 0.06, 0.05, -0.07, -0.03, -0.04, -0.0, 0.0, 3.68, -3.68, 0.04, 0.04, 0.05, -0.06, -0.04, -0.04, -0.0, 0.0, 3.68, -3.68, 0.04, 0.05, 0.05, -0.06, -0.03, -0.04, -0.0, 0.0, 3.68, -3.68, 0.04, 0.04, 0.03, -0.07, -0.06, -0.03, -0.0, -0.0, 3.69, -3.7, 0.04, -0.02, 0.05, -0.12, -0.1, -0.07, 0.0, -0.0, 3.31, -3.66, -0.02, -0.0, -0.12, 0.14, -0.14, -0.01, -0.0, 0.0, 3.61, -3.56, 0.02, 0.03, 0.08, -0.04, -0.07, -0.03, -0.0, 0.0, 3.69, -3.7, 0.03, 0.06, 0.05, -0.07, -0.03, -0.04, -0.0, 0.0, 3.68, -3.68, 0.04, 0.04, 0.05, -0.06, -0.04, -0.04, -0.0, 0.0, 3.68, -3.68, 0.04, 0.04, 0.06, -0.06, -0.03, -0.04, -0.0, 0.0, 3.68, -3.68, 0.04, 0.04, 0.07, -0.04, -0.05, -0.03, -0.0, -0.0, 3.64, -3.72, 0.04, -0.03, -0.06, -0.1, -0.06, -0.11, -0.0, -0.01, 3.18, -3.47, 0.07, 0.06, -0.12], "structure": {"cell_A": [[4.359, 6.165, 0.0], [-8.719, 6.165, 0.0], [0.0, 0.0, 57.6]], "symbols": "Al Sb Al Sb Al Sb Al Sb Al Sb Al Sb Al Sb Al Sb Al Sb Al Sb Al Sb Al Sb Al Sb Al Sb Al Sb Al Sb Al Sb Al Sb Al Sb Al Sb Al Sb Al Sb Al Sb Al Sb Al Sb Al Sb Al Sb Al Sb Al Sb Al Sb Al Sb Al Sb Al Sb O O O Bi Bi Fe Fe O O O O O O Bi Bi Fe Fe O O O O O O Bi Bi Fe Fe O O O O O O Bi Bi Fe Fe O O O O O O Bi Bi Fe Fe O O O O O O Bi Bi Fe Fe O O O O O O Bi Bi Fe Fe O O O O O O Bi Bi Fe Fe O O O O O O Bi Bi Fe Fe O O O O O O Bi Bi Fe Fe O O O O O O Bi Bi Fe Fe O O O O O O Bi Bi Fe Fe O O O O O O Bi Bi Fe Fe O O O O O O Bi Bi Fe Fe O O O", "substrate_atoms": 66, "positions_from_the_learned_potential_A": [[-4.37, 6.65, 8.05], [-2.18, 7.9, 7.24], [-2.18, 9.22, 9.57], [-4.36, 10.77, 9.71], [-4.36, 6.19, 11.87], [-2.18, 7.74, 11.82], [-2.18, 9.25, 14.02], [-4.36, 10.79, 14.02], [-4.36, 6.17, 16.2], [-2.18, 7.71, 16.2], [-2.18, 9.25, 18.38], [-4.36, 10.79, 18.38], [-4.36, 6.17, 20.56], [-2.18, 7.71, 20.56], [-2.18, 9.25, 22.74], [-4.36, 10.79, 22.74], [-4.36, 6.2, 24.92], [-2.12, 7.68, 24.91], [-2.08, 9.27, 27.03], [-4.39, 10.54, 26.98], [-4.09, 6.28, 29.38], [-2.14, 8.05, 29.36], [-0.01, 0.49, 8.05], [-6.54, 7.9, 7.24], [-6.54, 9.22, 9.57], [0.0, 4.61, 9.71], [-0.0, 0.02, 11.87], [-6.54, 7.74, 11.82], [-6.54, 9.25, 14.02], [0.0, 4.62, 14.02], [0.0, 0.0, 16.2], [-6.54, 7.71, 16.2], [-6.54, 9.25, 18.38], [0.0, 4.62, 18.38], [-8.72, 6.17, 20.56], [-6.54, 7.71, 20.56], [2.18, 3.08, 22.74], [0.0, 4.62, 22.74], [4.3, 6.11, 24.93], [-6.6, 7.65, 24.88], [-6.63, 9.11, 27.08], [0.05, 4.68, 27.27], [4.04, 5.89, 29.06], [-6.67, 7.3, 29.08], [-0.01, 6.65, 8.05], [-2.18, 1.73, 7.24], [-2.18, 3.06, 9.57], [-4.36, 4.61, 9.71], [-0.0, 6.19, 11.87], [-2.18, 1.57, 11.82], [-2.18, 3.08, 14.02], [-4.36, 4.62, 14.02], [0.0, 6.17, 16.2], [-2.18, 1.54, 16.2], [-2.18, 3.08, 18.38], [-4.36, 4.62, 18.38], [0.0, 6.17, 20.56], [-2.18, 1.54, 20.56], [-2.18, 3.08, 22.74], [-4.36, 4.62, 22.74], [0.04, 6.12, 24.98], [2.17, 7.71, 24.87], [-2.12, 3.23, 26.91], [-4.33, 4.74, 27.16], [-0.52, 5.95, 29.68], [2.02, 7.51, 28.66], [-3.27, 5.79, 50.36], [-1.1, 8.67, 50.25], [-7.13, 6.11, 49.86], [-5.33, 4.88, 49.4], [-2.85, 7.71, 49.47], [-6.57, 7.83, 49.17], [-4.16, 11.08, 49.11], [-5.5, 9.47, 48.94], [-2.75, 10.2, 48.13], [-3.47, 5.03, 47.79], [-5.47, 6.76, 47.91], [-0.55, 8.59, 47.46], [-2.95, 7.64, 46.94], [-5.41, 9.59, 46.4], [-7.57, 6.49, 46.33], [-2.08, 9.39, 46.48], [-4.27, 6.29, 46.46], [-5.19, 4.59, 45.95], [-2.8, 5.51, 45.21], [-3.36, 9.77, 45.09], [-1.18, 8.22, 44.93], [-4.98, 7.01, 44.75], [-7.35, 6.12, 44.0], [-5.4, 4.98, 43.57], [-3.22, 8.06, 43.59], [-6.42, 7.83, 43.59], [-4.24, 10.91, 43.56], [-5.17, 9.2, 43.16], [-2.8, 10.09, 42.4], [-3.36, 5.14, 42.23], [-5.54, 6.68, 42.06], [-0.62, 8.55, 41.89], [-2.99, 7.66, 41.14], [-5.4, 9.6, 40.71], [-7.58, 6.52, 40.72], [-2.06, 9.37, 40.73], [-4.24, 6.29, 40.7], [-5.17, 4.58, 40.29], [-2.8, 5.47, 39.54], [-3.36, 9.76, 39.36], [-1.18, 8.22, 39.2], [-4.98, 7.01, 39.03], [-7.35, 6.12, 38.27], [-5.4, 4.98, 37.84], [-3.22, 8.06, 37.86], [-6.42, 7.83, 37.87], [-4.24, 10.91, 37.83], [-5.17, 9.2, 37.43], [-2.8, 10.09, 36.67], [-3.3, 5.15, 36.39], [-5.54, 6.69, 36.31], [-0.59, 8.61, 36.2], [-3.01, 7.68, 35.29], [-5.46, 9.57, 35.09], [-7.64, 6.54, 35.05], [-2.07, 9.35, 35.04], [-4.27, 6.27, 34.97], [-5.14, 4.54, 34.54], [-2.82, 5.54, 33.72], [-3.14, 9.89, 33.48], [-1.12, 8.16, 33.52], [-5.1, 6.86, 33.28], [-7.25, 6.06, 32.19], [-5.47, 4.78, 32.33], [-3.25, 7.91, 32.27], [-6.47, 7.87, 32.22], [-4.34, 10.93, 32.21], [-5.01, 9.11, 31.82], [-3.73, 5.68, 31.05], [0.28, 6.53, 31.19], [1.08, 2.71, 50.36], [3.26, 5.59, 50.25], [-2.77, 3.02, 49.86], [-0.97, 1.8, 49.4], [1.51, 4.63, 49.47], [-2.21, 4.75, 49.17], [0.2, 8.0, 49.11], [-1.14, 6.38, 48.94], [1.61, 7.12, 48.13], [0.89, 1.95, 47.79], [-1.11, 3.68, 47.91], [3.81, 5.51, 47.46], [1.41, 4.56, 46.94], [-1.05, 6.5, 46.4], [-3.21, 3.41, 46.33], [2.28, 6.31, 46.48], [0.09, 3.21, 46.46], [-0.83, 1.51, 45.95], [1.56, 2.43, 45.21], [1.0, 6.68, 45.09], [3.18, 5.14, 44.93], [-0.62, 3.92, 44.75], [-2.99, 3.04, 44.0], [-1.04, 1.89, 43.57], [1.14, 4.97, 43.59], [-2.06, 4.75, 43.59], [0.12, 7.83, 43.56], [-0.81, 6.12, 43.16], [1.55, 7.01, 42.4], [1.0, 2.06, 42.23], [-1.18, 3.6, 42.06], [3.74, 5.47, 41.89], [1.37, 4.58, 41.14], [-1.04, 6.52, 40.71], [-3.22, 3.43, 40.72], [2.3, 6.29, 40.73], [0.12, 3.2, 40.7], [-0.81, 1.5, 40.29], [1.55, 2.38, 39.54], [1.0, 6.68, 39.36], [3.18, 5.14, 39.2], [-0.62, 3.92, 39.03], [-2.99, 3.04, 38.27], [-1.04, 1.89, 37.84], [1.14, 4.97, 37.86], [-2.06, 4.75, 37.87], [0.12, 7.83, 37.83], [-0.81, 6.12, 37.43], [1.55, 7.01, 36.67], [1.06, 2.08, 36.44], [-1.2, 3.64, 36.31], [3.76, 5.47, 36.19], [1.39, 4.54, 35.4], [-1.08, 6.38, 35.02], [-3.19, 3.35, 35.14], [2.34, 6.3, 35.03], [0.05, 3.21, 34.88], [-0.8, 1.52, 34.63], [1.53, 2.46, 33.77], [1.05, 6.62, 33.69], [3.19, 5.12, 33.59], [-0.61, 4.3, 33.41], [-3.15, 3.16, 32.13], [-1.01, 2.08, 31.01], [1.2, 4.8, 32.25], [-2.22, 4.74, 32.12], [0.33, 7.83, 32.46], [-1.08, 4.49, 30.67], [1.31, 2.28, 30.68], [3.58, 5.55, 30.74]], "relaxed_positions_A": [[-4.37, 6.65, 8.05], [-2.18, 7.9, 7.24], [-2.18, 9.22, 9.57], [-4.36, 10.77, 9.71], [-4.36, 6.19, 11.87], [-2.18, 7.74, 11.82], [-2.18, 9.25, 14.02], [-4.36, 10.79, 14.02], [-4.36, 6.17, 16.2], [-2.18, 7.71, 16.2], [-2.18, 9.25, 18.38], [-4.36, 10.79, 18.38], [-4.36, 6.17, 20.56], [-2.18, 7.71, 20.56], [-2.18, 9.25, 22.74], [-4.36, 10.79, 22.74], [-4.37, 6.19, 24.93], [-2.16, 7.69, 24.91], [-2.1, 9.26, 27.04], [-4.43, 10.54, 27.01], [-4.31, 6.43, 29.32], [-2.13, 7.94, 29.32], [-0.01, 0.49, 8.05], [-6.54, 7.9, 7.24], [-6.54, 9.22, 9.57], [0.0, 4.61, 9.71], [-0.0, 0.02, 11.87], [-6.54, 7.74, 11.82], [-6.54, 9.25, 14.02], [0.0, 4.62, 14.02], [0.0, 0.0, 16.2], [-6.54, 7.71, 16.2], [-6.54, 9.25, 18.38], [0.0, 4.62, 18.38], [-8.72, 6.17, 20.56], [-6.54, 7.71, 20.56], [2.18, 3.08, 22.74], [0.0, 4.62, 22.74], [4.29, 6.11, 24.95], [-6.61, 7.64, 24.87], [-6.72, 9.17, 27.02], [-0.01, 4.73, 27.27], [3.96, 5.85, 29.14], [-6.85, 7.36, 28.99], [-0.01, 6.65, 8.05], [-2.18, 1.73, 7.24], [-2.18, 3.06, 9.57], [-4.36, 4.61, 9.71], [-0.0, 6.19, 11.87], [-2.18, 1.57, 11.82], [-2.18, 3.08, 14.02], [-4.36, 4.62, 14.02], [0.0, 6.17, 16.2], [-2.18, 1.54, 16.2], [-2.18, 3.08, 18.38], [-4.36, 4.62, 18.38], [0.0, 6.17, 20.56], [-2.18, 1.54, 20.56], [-2.18, 3.08, 22.74], [-4.36, 4.62, 22.74], [0.01, 6.15, 24.97], [2.16, 7.72, 24.89], [-2.15, 3.22, 26.96], [-4.37, 4.75, 27.17], [-0.49, 5.86, 29.79], [1.97, 7.55, 28.79], [-3.09, 5.7, 50.57], [-0.92, 8.58, 50.46], [-6.95, 6.01, 50.07], [-5.14, 4.79, 49.61], [-2.67, 7.62, 49.68], [-6.38, 7.74, 49.38], [-3.97, 10.99, 49.32], [-5.31, 9.38, 49.15], [-2.56, 10.11, 48.34], [-3.29, 4.94, 48.0], [-5.28, 6.67, 48.12], [-0.36, 8.5, 47.67], [-2.76, 7.55, 47.16], [-5.22, 9.49, 46.61], [-7.39, 6.4, 46.54], [-1.89, 9.3, 46.69], [-4.08, 6.2, 46.67], [-5.01, 4.5, 46.16], [-2.61, 5.42, 45.42], [-3.17, 9.67, 45.3], [-0.99, 8.13, 45.14], [-4.8, 6.91, 44.96], [-7.17, 6.03, 44.21], [-5.21, 4.88, 43.78], [-3.03, 7.97, 43.8], [-6.24, 7.74, 43.8], [-4.06, 10.82, 43.77], [-4.99, 9.11, 43.37], [-2.62, 10.0, 42.61], [-3.17, 5.05, 42.44], [-5.35, 6.59, 42.27], [-0.44, 8.46, 42.1], [-2.81, 7.57, 41.35], [-5.21, 9.51, 40.92], [-7.39, 6.42, 40.93], [-1.88, 9.28, 40.94], [-4.06, 6.2, 40.91], [-4.99, 4.49, 40.5], [-2.62, 5.37, 39.75], [-3.17, 9.67, 39.57], [-0.99, 8.13, 39.41], [-4.8, 6.91, 39.24], [-7.17, 6.03, 38.48], [-5.21, 4.88, 38.05], [-3.03, 7.97, 38.07], [-6.24, 7.74, 38.08], [-4.06, 10.82, 38.04], [-4.99, 9.11, 37.64], [-2.62, 10.0, 36.88], [-3.22, 5.0, 36.67], [-5.39, 6.57, 36.55], [-0.4, 8.52, 36.4], [-2.81, 7.56, 35.63], [-5.26, 9.52, 35.22], [-7.43, 6.51, 35.17], [-1.96, 9.27, 35.17], [-4.09, 6.2, 35.19], [-4.97, 4.43, 34.71], [-2.57, 5.36, 34.08], [-3.09, 9.76, 33.67], [-1.03, 8.01, 33.69], [-4.89, 6.76, 33.5], [-7.17, 6.05, 32.31], [-5.33, 4.8, 32.45], [-3.19, 7.73, 32.27], [-6.4, 7.86, 32.21], [-4.17, 10.83, 32.29], [-4.88, 9.02, 31.82], [-4.14, 5.96, 31.0], [0.37, 6.46, 31.25], [1.27, 2.61, 50.57], [3.44, 5.5, 50.46], [-2.59, 2.93, 50.07], [-0.79, 1.71, 49.61], [1.69, 4.54, 49.68], [-2.02, 4.65, 49.38], [0.39, 7.9, 49.32], [-0.95, 6.29, 49.15], [1.8, 7.03, 48.34], [1.07, 1.86, 48.0], [-0.92, 3.59, 48.12], [4.0, 5.42, 47.67], [1.6, 4.47, 47.16], [-0.86, 6.41, 46.61], [-3.03, 3.32, 46.54], [2.47, 6.22, 46.69], [0.28, 3.12, 46.67], [-0.65, 1.42, 46.16], [1.75, 2.34, 45.42], [1.19, 6.59, 45.3], [3.37, 5.05, 45.14], [-0.44, 3.83, 44.96], [-2.81, 2.94, 44.21], [-0.85, 1.8, 43.78], [1.33, 4.88, 43.8], [-1.88, 4.65, 43.8], [0.3, 7.74, 43.77], [-0.63, 6.03, 43.37], [1.74, 6.92, 42.61], [1.19, 1.96, 42.44], [-0.99, 3.5, 42.27], [3.92, 5.37, 42.1], [1.55, 4.49, 41.35], [-0.85, 6.42, 40.92], [-3.03, 3.34, 40.93], [2.48, 6.2, 40.94], [0.3, 3.11, 40.91], [-0.63, 1.4, 40.5], [1.74, 2.29, 39.75], [1.19, 6.59, 39.57], [3.37, 5.05, 39.41], [-0.44, 3.83, 39.24], [-2.81, 2.94, 38.48], [-0.85, 1.8, 38.05], [1.33, 4.88, 38.07], [-1.88, 4.65, 38.08], [0.3, 7.74, 38.04], [-0.63, 6.03, 37.64], [1.74, 6.92, 36.88], [1.17, 1.96, 36.68], [-1.03, 3.51, 36.52], [3.99, 5.43, 36.37], [1.61, 4.48, 35.67], [-0.88, 6.35, 35.18], [-3.06, 3.31, 35.28], [2.51, 6.27, 35.19], [0.25, 3.16, 35.07], [-0.6, 1.45, 34.73], [1.8, 2.35, 34.03], [1.29, 6.63, 33.74], [3.31, 5.01, 33.71], [-0.28, 4.29, 33.58], [-3.26, 3.32, 32.31], [-0.93, 2.15, 31.13], [1.45, 4.81, 32.33], [-1.88, 4.63, 32.42], [0.42, 7.82, 32.54], [-1.02, 4.4, 30.71], [1.23, 2.29, 30.63], [3.62, 5.52, 30.83]], "largest_force_eV_per_A": 0.055}, "notes_on_the_results": {"warnings": ["In the slab of BiFeO₃, the elements' potentials have shifted from the bulk's by amounts that differ by 0.25 eV, and their mean places its edges.", "BiFeO₃'s bare levels, and so the dipole, are those of its partly filled plane, and may be far from a real surface's. So may the line-up, where the crystals hardly bond.", "The joined cell has rearranged, moving an atom of O in BiFeO₃ by 2.2 Å, and another search could end elsewhere.", "The crystals have begun to react or mix, and the values include that. These atoms have lost at least half of their shortest bonds to their own crystal, and are bonded to the other: 1 O of BiFeO₃ (from Fe to Al).", "Alone, the slab of BiFeO₃ has rearranged, moving an atom of O by 2.5 Å. Its bare levels are that slab's, and the work is measured against it."]}, "run_times": ["structure search with the learned potential PET-MAD and D3 (206 atoms): 950 s on 16 vCPUs (Intel Xeon).", "r²SCAN+rVV10 potentials and edges of a bulk crystal in our DFT code, 2 runs (2 to 10 atoms): 8 to 40 s each on 16 vCPUs (AMD EPYC).", "HSE06 band edges of a bulk crystal in our DFT code, 2 runs (2 to 10 atoms): 15 to 28 s each on 16 vCPUs (AMD EPYC).", "r²SCAN+rVV10 relaxation of a slab in our DFT code, 12 runs (66 to 206 atoms): 36 to 4,040 s each on 16 vCPUs (AMD EPYC, Intel Xeon).", "r²SCAN+rVV10 single point of a slab in our DFT code, 3 runs (206 atoms): 439 to 524 s each on 60 vCPUs (Intel Xeon).", "r²SCAN+rVV10 single point of a slab in our DFT code, 4 runs (66 to 140 atoms): 35 to 306 s each on 16 vCPUs (AMD EPYC, Intel Xeon)."]}